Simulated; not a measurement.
{"material": "F-43m ZnSe(110) on P6₃/mmc CaIn₂P₂(10-10)", "family": "junctions of semiconductors and insulators", "design": {"substrate": "CaIn2P2", "film": "ZnSe", "fit": 1}, "method": "One abrupt interface between two stoichiometric slabs in vacuum, at 0 K, with the film strained to the substrate. Indices are on the axes of each space group's standard setting. Each crystal was relaxed beforehand in r²SCAN+rVV10 in VASP. The learned potential PET-MAD ranked its faces and endings, and with D3 chose the arrangement, and but for magnetic metals and some other magnets set the film's thinning and inner displacements and each slab's far face, which DFT holds as they are. r²SCAN+rVV10 in our DFT code (PAW, 480 eV, dipole correction) relaxed up to 6 Å on each side of the interface, and the same atoms of each slab alone, for up to three pairs of endings. The values are those of the pair with the highest work of separation less the cost of its two cuts, which is the potential's less what the bare slabs gain in DFT. Band edges are those of the unstrained bulk crystals in HSE06, plus any spin–orbit shift from r²SCAN in VASP, lined up by the atoms' potentials in each slab's middle, and followed to the interface along any field there.", "check_against_measurements": {"summary": "The valence offsets were compared with published measurements on 103 pairs, whatever face was measured, and the conduction offsets on 40, many of them derived from measured gaps. They were 0.91 and 0.93 eV off (root mean square). Half of the valence offsets were within 0.38 eV, but 19 missed by over 1 eV, and the worst by 3.9 eV. Sorted afterwards, those with a face that is said to be made neutral by a partly filled plane, or with a warning of a field, did no better than predicting no change, and those with a gap of over 6 eV were about 1.2 eV off. The work and the dipole are unchecked. About a fifth of the library was added after this comparison: most of its magnets, ordered alloys and semimetals, every crystal of over 24 atoms, and those with Pr, Nd or a noble gas.", "properties": {"valence offset": {"bar": "missed, with a mean error in a change of 0.92 eV, against a bar of 0.35 and 1.76 for predicting no change", "least_change_taken_as_resolved": "0.95 eV"}, "conduction offset": {"bar": "missed, with a mean error in a change of 0.70 eV, against a bar of 0.35 and 1.42 for predicting no change", "least_change_taken_as_resolved": "0.95 eV"}}}, "known_limit": "Our DFT code often warns that a k-mesh, which is shifted off Γ, lacks the crystal's symmetry. For 107 bulk crystals with that warning, the HSE06 gaps were within 0.1 eV of VASP's. Its effect on the slabs is untested.", "warnings": ["Nothing tests how far the two crystals would react in time, or whether this interface could be grown. Other faces, endings or oxygen contents can give very different values."], "caution": "Some of these results are doubtful; see the notes after them.", "substrate": {"formula": "CaIn2P2", "space_group": "P6_3/mmc", "lattice_lengths_A": [4.036, 4.036, 17.422], "face": "(10-10)", "cells_in_the_ending": 1, "outer_planes_before_relaxing": "In₂, P₂ at 1.2 Å, Ca₂ at 2.3 Å", "on_the_relaxed_bare_face": "each element's outermost atom lies at a depth of 0.0 Å for In, 0.5 Å for P and 1.9 Å for Ca", "hse06_gap_eV": 1.14, "r2scan_rvv10_gap_without_spin_orbit_coupling_eV": 0.86, "spin_orbit_coupling_included": true, "bare_ionisation_energy_eV": 3.31, "bare_electron_affinity_eV": 2.17}, "film": {"formula": "ZnSe", "space_group": "F-43m", "lattice_lengths_A": [5.645, 5.645, 5.645], "face": "(110)", "cells_in_the_ending": 1, "outer_planes_before_relaxing": "ZnSe, ZnSe at 2.0 Å", "on_the_relaxed_bare_face": "each element's outermost atom lies at a depth of 0.0 Å for Se and 0.6 Å for Zn", "note": "The lattice lengths are the unstrained crystal's, and the bare levels the strained film's.", "hse06_gap_eV": 2.34, "r2scan_rvv10_gap_without_spin_orbit_coupling_eV": 1.87, "spin_orbit_coupling_included": true, "bare_ionisation_energy_eV": 6.18, "bare_electron_affinity_eV": 3.84}, "fit": "3 cells of ZnSe(110) on 1 of CaIn₂P₂(10-10), with [1-10] along [1-210], in 70.3 Å² and 130 atoms; the film is strained by +2.9% and +1.1% in the plane and −1.4% along its normal", "values": {"valence_offset_eV": -1.9, "conduction_offset_eV": -0.7, "work_of_separation_J_per_m2": 0.62, "shortest_distance_across_A": 2.32, "interface_dipole_eV": 0.96, "alignment": "staggered (type II), with the lower conduction edge in ZnSe and the higher valence edge in CaIn₂P₂"}, "standard_errors": {"valence_offset_eV": 0.2, "conduction_offset_eV": 0.2, "interface_dipole_eV": 0.2}, "definitions": {"valence_offset_eV": "The film's valence edge less the substrate's.", "conduction_offset_eV": "The film's conduction edge less the substrate's.", "work_of_separation_J_per_m2": "The energy to part the interface into two relaxed slabs, with the film still strained.", "shortest_distance_across_A": "The shortest distance between an atom of the substrate and one of the film.", "interface_dipole_eV": "How far joining raises the film's levels against the substrate's, from where a common vacuum level puts them.", "standard_errors": "Rough allowances for tied endings, a field in a slab, charge in r²SCAN's bands or a semimetal's gap on the k-mesh. They aren't statistical, and leave out the method's own error."}, "search": ["the learned potential PET-MAD, with D3's dispersion, relaxed 32 placings, and has a work of separation of 0.64 J/m² for this one", "CaIn₂P₂ ends, before relaxing and in one cell of its face, in In₂, P₂ at 1.2 Å, Ca₂ at 2.3 Å", "ZnSe ends, before relaxing and in one cell of its face, in ZnSe, ZnSe at 2.0 Å"], "other_endings": [], "bonding": "shortest distance across 2.32 Å (Zn–P, the film's atom first); contacts within 1.17 times their covalent radii and 0.7 Å of both atoms' shortest: Zn–P 2.8 per nm² at 2.32–2.47 Å, Se–In 1.4 per nm² at 2.66 Å, Se–Ca 2.8 per nm² at 3.03–3.04 Å", "structure": {"cell_A": [[4.036, 0.0, 0.0], [0.0, 17.422, 0.0], [0.0, 0.0, 57.6]], "symbols": "In In P P Ca Ca In In P P In In P P Ca Ca In In P P In In P P Ca Ca In In P P In In P P Ca Ca In In P P In In P P Ca Ca In In P P In In P P Ca Ca In In P P In In P P Ca Ca P P In In Zn Se Zn Se Zn Se Zn Se Zn Se Zn Se Zn Se Zn Se Zn Se Zn Se Zn Se Zn Se Zn Se Zn Se Zn Se Zn Se Zn Se Zn Se Zn Se Zn Se Zn Se Zn Se Zn Se Zn Se Zn Se Zn Se Zn Se Zn Se Zn Se Zn Se", "substrate_atoms": 70, "positions_from_the_learned_potential_A": [[4.04, 14.46, 6.78], [4.03, 11.68, 6.8], [2.02, 10.34, 7.49], [2.02, 15.81, 7.48], [4.03, 0.17, 8.82], [4.03, 8.54, 8.82], [2.02, 14.47, 9.86], [2.02, 11.67, 9.87], [2.02, 6.94, 9.84], [2.01, 1.78, 9.85], [4.03, 2.98, 10.94], [4.03, 5.74, 10.93], [4.03, 10.52, 11.01], [4.03, 15.62, 11.01], [2.02, 0.08, 12.18], [2.02, 8.63, 12.18], [4.04, 14.46, 13.36], [4.04, 11.68, 13.36], [4.04, 6.92, 13.36], [4.04, 1.79, 13.36], [2.02, 2.97, 14.52], [2.02, 5.75, 14.52], [2.02, 10.5, 14.52], [2.02, 15.63, 14.52], [4.04, 0.0, 15.68], [4.04, 8.71, 15.68], [2.02, 14.46, 16.85], [2.02, 11.68, 16.85], [2.02, 6.92, 16.85], [2.02, 1.79, 16.85], [0.0, 2.97, 18.01], [0.0, 5.75, 18.01], [0.0, 10.5, 18.01], [0.0, 15.63, 18.01], [2.02, 0.0, 19.18], [2.02, 8.71, 19.18], [4.04, 14.46, 20.34], [4.04, 11.68, 20.34], [4.04, 6.92, 20.34], [4.04, 1.79, 20.34], [2.02, 2.97, 21.51], [2.02, 5.75, 21.51], [2.02, 10.5, 21.51], [2.02, 15.63, 21.51], [4.04, 0.0, 22.67], [4.04, 8.71, 22.67], [2.02, 14.46, 23.84], [2.02, 11.68, 23.84], [2.02, 6.92, 23.84], [2.02, 1.79, 23.84], [0.0, 2.97, 25.0], [0.0, 5.75, 25.0], [0.0, 10.5, 25.0], [0.0, 15.63, 25.0], [2.02, 17.27, 26.18], [2.02, 8.9, 26.27], [4.03, 14.54, 27.5], [4.04, 11.8, 27.4], [0.0, 7.03, 27.41], [4.03, 1.64, 27.28], [2.02, 2.74, 28.35], [2.02, 5.43, 27.68], [2.02, 10.65, 28.52], [2.01, 15.73, 28.59], [4.03, 17.21, 29.86], [0.0, 9.56, 30.13], [2.02, 7.56, 30.97], [2.02, 2.03, 30.91], [0.0, 3.61, 31.11], [0.0, 6.21, 30.12], [4.03, 14.74, 50.2], [2.01, 13.62, 50.82], [2.01, 0.64, 48.8], [4.03, 16.63, 48.72], [4.03, 15.15, 46.74], [2.01, 13.71, 46.78], [2.01, 0.64, 44.8], [4.03, 16.63, 44.8], [4.03, 15.16, 42.83], [2.01, 13.73, 42.83], [2.01, 0.64, 40.86], [4.03, 16.63, 40.86], [4.03, 15.16, 38.89], [2.01, 13.73, 38.89], [2.02, 0.6, 36.96], [4.03, 16.6, 36.89], [4.03, 15.25, 34.83], [2.01, 13.8, 34.92], [2.02, 0.62, 32.97], [0.0, 16.63, 32.8], [4.03, 8.93, 50.2], [2.01, 7.81, 50.82], [2.01, 12.26, 48.8], [4.03, 10.82, 48.72], [4.03, 9.34, 46.74], [2.01, 7.91, 46.78], [2.01, 12.26, 44.8], [4.03, 10.83, 44.8], [4.03, 9.35, 42.83], [2.01, 7.92, 42.83], [2.01, 12.26, 40.86], [4.03, 10.83, 40.86], [4.03, 9.35, 38.89], [2.01, 7.92, 38.89], [2.01, 12.29, 36.94], [4.03, 10.86, 36.9], [4.03, 9.34, 34.96], [2.01, 7.96, 34.98], [2.01, 11.96, 33.43], [4.02, 10.79, 32.88], [4.03, 3.13, 50.2], [2.01, 2.0, 50.82], [2.01, 6.45, 48.8], [4.03, 5.02, 48.72], [4.03, 3.54, 46.74], [2.01, 2.1, 46.78], [2.01, 6.45, 44.8], [4.03, 5.02, 44.8], [4.03, 3.54, 42.83], [2.01, 2.11, 42.83], [2.01, 6.45, 40.86], [4.03, 5.02, 40.86], [4.03, 3.54, 38.89], [2.01, 2.11, 38.89], [2.01, 6.46, 36.95], [4.03, 5.04, 36.98], [4.04, 3.42, 35.17], [2.02, 2.05, 34.97], [2.01, 6.47, 33.03], [4.03, 5.02, 33.34]], "relaxed_positions_A": [[4.04, 14.46, 6.78], [4.03, 11.68, 6.8], [2.02, 10.34, 7.49], [2.02, 15.81, 7.48], [4.03, 0.17, 8.82], [4.03, 8.54, 8.82], [2.02, 14.47, 9.86], [2.02, 11.67, 9.87], [2.02, 6.94, 9.84], [2.01, 1.78, 9.85], [4.03, 2.98, 10.94], [4.03, 5.74, 10.93], [4.03, 10.52, 11.01], [4.03, 15.62, 11.01], [2.02, 0.08, 12.18], [2.02, 8.63, 12.18], [4.04, 14.46, 13.36], [4.04, 11.68, 13.36], [4.04, 6.92, 13.36], [4.04, 1.79, 13.36], [2.02, 2.97, 14.52], [2.02, 5.75, 14.52], [2.02, 10.5, 14.52], [2.02, 15.63, 14.52], [4.04, 0.0, 15.68], [4.04, 8.71, 15.68], [2.02, 14.46, 16.85], [2.02, 11.68, 16.85], [2.02, 6.92, 16.85], [2.02, 1.79, 16.85], [0.0, 2.97, 18.01], [0.0, 5.75, 18.01], [0.0, 10.5, 18.01], [0.0, 15.63, 18.01], [2.02, 0.0, 19.18], [2.02, 8.71, 19.18], [4.04, 14.46, 20.34], [4.04, 11.68, 20.34], [4.04, 6.92, 20.34], [4.04, 1.79, 20.34], [2.02, 2.97, 21.51], [2.02, 5.75, 21.51], [2.02, 10.5, 21.51], [2.02, 15.63, 21.51], [4.04, 0.0, 22.67], [4.04, 8.71, 22.67], [2.02, 14.46, 23.84], [2.02, 11.68, 23.84], [2.02, 6.92, 23.84], [2.02, 1.79, 23.84], [0.0, 2.97, 25.0], [0.0, 5.75, 25.0], [0.0, 10.5, 25.0], [0.0, 15.63, 25.0], [2.02, 17.25, 26.18], [2.02, 8.92, 26.27], [4.03, 14.55, 27.48], [4.04, 11.8, 27.36], [-0.0, 7.03, 27.42], [4.03, 1.62, 27.28], [2.02, 2.7, 28.36], [2.02, 5.42, 27.75], [2.02, 10.67, 28.51], [2.02, 15.71, 28.61], [4.03, 17.21, 29.82], [-0.0, 9.61, 30.1], [2.02, 7.59, 30.97], [2.02, 2.08, 30.93], [-0.0, 3.66, 31.1], [-0.0, 6.25, 30.1], [4.03, 14.76, 50.21], [2.01, 13.63, 50.82], [2.02, 0.66, 48.8], [4.03, 16.65, 48.73], [4.03, 15.16, 46.74], [2.01, 13.73, 46.78], [2.01, 0.65, 44.8], [4.03, 16.65, 44.8], [4.03, 15.17, 42.83], [2.01, 13.74, 42.83], [2.01, 0.65, 40.87], [4.03, 16.65, 40.87], [4.03, 15.17, 38.9], [2.01, 13.74, 38.9], [2.01, 0.61, 36.94], [4.03, 16.61, 36.9], [4.03, 15.27, 34.81], [2.01, 13.81, 34.93], [2.02, 0.63, 32.93], [-0.0, 16.65, 32.8], [4.03, 8.95, 50.21], [2.01, 7.82, 50.82], [2.02, 12.27, 48.8], [4.03, 10.84, 48.73], [4.03, 9.36, 46.74], [2.01, 7.92, 46.78], [2.01, 12.27, 44.8], [4.03, 10.84, 44.8], [4.03, 9.36, 42.83], [2.01, 7.93, 42.83], [2.01, 12.27, 40.87], [4.03, 10.84, 40.87], [4.03, 9.36, 38.9], [2.01, 7.93, 38.9], [2.01, 12.3, 36.93], [4.03, 10.87, 36.91], [4.03, 9.36, 34.95], [2.01, 7.97, 34.99], [2.01, 11.97, 33.44], [4.03, 10.8, 32.89], [4.03, 3.14, 50.21], [2.01, 2.02, 50.82], [2.02, 6.46, 48.8], [4.03, 5.03, 48.73], [4.03, 3.55, 46.74], [2.01, 2.11, 46.78], [2.01, 6.46, 44.8], [4.03, 5.03, 44.8], [4.03, 3.56, 42.83], [2.01, 2.13, 42.83], [2.01, 6.46, 40.87], [4.03, 5.03, 40.87], [4.03, 3.56, 38.9], [2.01, 2.13, 38.9], [2.01, 6.46, 36.93], [4.03, 5.05, 36.99], [4.03, 3.43, 35.15], [2.01, 2.06, 34.97], [2.02, 6.49, 33.01], [4.03, 5.05, 33.36]], "largest_force_eV_per_A": 0.028}, "notes_on_the_results": {"warnings": ["Alone, the slab of CaIn₂P₂ has states deep in its gap, as a face that isn't fully reconstructed does. Its bare levels, the dipole and the work may therefore be far from a real surface's, and so may the line-up where the crystals hardly bond.", "In r²SCAN's narrower gaps the two crystals' bands overlap, so charge that passes between them may make the offsets too small.", "The joined cell has rearranged, moving an atom of In in CaIn₂P₂ by 2.0 Å, and another search could end elsewhere."]}, "run_times": ["structure search with the learned potential PET-MAD and D3 (130 atoms): 179 s on 16 vCPUs (Intel Xeon).", "r²SCAN+rVV10 potentials and edges of a bulk crystal in our DFT code, 2 runs (2 to 10 atoms): 5 to 14 s each on 16 vCPUs (Intel Xeon).", "HSE06 band edges of a bulk crystal in our DFT code, 2 runs (2 to 10 atoms): 6 to 13 s each on 16 vCPUs (AMD EPYC, Intel Xeon).", "r²SCAN+rVV10 relaxation of a slab in our DFT code, 3 runs (60 to 130 atoms): 129 to 535 s each on 16 vCPUs (Intel Xeon).", "r²SCAN+rVV10 single point of a slab in our DFT code, 3 runs (60 to 130 atoms): 84 to 285 s each on 16 vCPUs (Intel Xeon)."]}